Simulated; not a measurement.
{"material": "I222 Ag₂BaSnS₄(001) on Fm-3m Cs₂TeCl₆(110)", "family": "junctions of semiconductors and insulators", "design": {"substrate": "Cs2TeCl6", "film": "Ag2BaSnS4", "fit": 1}, "method": "One abrupt interface between two stoichiometric slabs in vacuum, at 0 K, with the film strained to the substrate. Indices are on the axes of each space group's standard setting. Each crystal was relaxed beforehand in r²SCAN+rVV10 in VASP. The learned potential PET-MAD ranked its faces and endings, and with D3 chose the arrangement, and but for magnetic metals and some other magnets set the film's thinning and inner displacements and each slab's far face, which DFT holds as they are. r²SCAN+rVV10 in our DFT code (PAW, 480 eV, dipole correction) relaxed up to 6 Å on each side of the interface, and the same atoms of each slab alone, for up to three pairs of endings. The values are those of the pair with the highest work of separation less the cost of its two cuts, which is the potential's less what the bare slabs gain in DFT. Band edges are those of the unstrained bulk crystals in HSE06, plus any spin–orbit shift from r²SCAN in VASP, lined up by the atoms' potentials in each slab's middle, and followed to the interface along any field there.", "check_against_measurements": {"summary": "The valence offsets were compared with published measurements on 103 pairs, whatever face was measured, and the conduction offsets on 40, many of them derived from measured gaps. They were 0.91 and 0.93 eV off (root mean square). Half of the valence offsets were within 0.38 eV, but 19 missed by over 1 eV, and the worst by 3.9 eV. Sorted afterwards, those with a face that is said to be made neutral by a partly filled plane, or with a warning of a field, did no better than predicting no change, and those with a gap of over 6 eV were about 1.2 eV off. The work and the dipole are unchecked. About a fifth of the library was added after this comparison: most of its magnets, ordered alloys and semimetals, every crystal of over 24 atoms, and those with Pr, Nd or a noble gas.", "properties": {"valence offset": {"bar": "missed, with a mean error in a change of 0.92 eV, against a bar of 0.35 and 1.76 for predicting no change", "least_change_taken_as_resolved": "0.95 eV"}, "conduction offset": {"bar": "missed, with a mean error in a change of 0.70 eV, against a bar of 0.35 and 1.42 for predicting no change", "least_change_taken_as_resolved": "0.95 eV"}}}, "known_limit": "Our DFT code often warns that a k-mesh, which is shifted off Γ, lacks the crystal's symmetry. For 107 bulk crystals with that warning, the HSE06 gaps were within 0.1 eV of VASP's. Its effect on the slabs is untested.", "warnings": ["Nothing tests how far the two crystals would react in time, or whether this interface could be grown. Other faces, endings or oxygen contents can give very different values."], "caution": "Some of these results are doubtful; see the notes after them.", "substrate": {"formula": "Cs2TeCl6", "space_group": "Fm-3m", "lattice_lengths_A": [10.383, 10.383, 10.383], "face": "(110)", "cells_in_the_ending": 1, "outer_planes_before_relaxing": "Cl₂, Cs₂TeCl₂ at 1.8 Å (the cut goes through a plane of Cl₄, and leaves it partly filled, with Cl₂)", "on_the_relaxed_bare_face": "each element's outermost atom lies at a depth of 0.0 Å for Cl, 1.7 Å for Te and 1.9 Å for Cs", "hse06_gap_eV": 3.19, "r2scan_rvv10_gap_without_spin_orbit_coupling_eV": 2.78, "spin_orbit_coupling_included": true, "bare_ionisation_energy_eV": 6.93, "bare_electron_affinity_eV": 3.74}, "film": {"formula": "Ag2BaSnS4", "space_group": "I222", "lattice_lengths_A": [6.845, 7.15, 8.089], "face": "(001)", "cells_in_the_ending": 1, "outer_planes_before_relaxing": "AgS₂, BaSn at 1.5 Å, AgS₂ at 3.0 Å", "on_the_relaxed_bare_face": "each element's outermost atom lies at a depth of 0.0 Å for S, 0.1 Å for Ag, 1.2 Å for Sn and 1.4 Å for Ba", "note": "The lattice lengths are the unstrained crystal's, and the bare levels the strained film's.", "hse06_gap_eV": 1.32, "r2scan_rvv10_gap_without_spin_orbit_coupling_eV": 0.72, "spin_orbit_coupling_included": true, "bare_ionisation_energy_eV": 5.09, "bare_electron_affinity_eV": 3.77}, "fit": "3 cells of Ag₂BaSnS₄(001) on 2 of Cs₂TeCl₆(110), with [010] along [1-10], in 152.5 Å² and 234 atoms; the film is strained by +2.7% and +1.1% in the plane and −1.7% along its normal", "values": {"valence_offset_eV": 2.71, "conduction_offset_eV": 0.84, "work_of_separation_J_per_m2": 0.23, "shortest_distance_across_A": 2.83, "interface_dipole_eV": 0.88, "alignment": "staggered (type II), with the lower conduction edge in Cs₂TeCl₆ and the higher valence edge in Ag₂BaSnS₄"}, "standard_errors": {"valence_offset_eV": 0.2, "conduction_offset_eV": 0.2, "interface_dipole_eV": 0.2}, "definitions": {"valence_offset_eV": "The film's valence edge less the substrate's.", "conduction_offset_eV": "The film's conduction edge less the substrate's.", "work_of_separation_J_per_m2": "The energy to part the interface into two relaxed slabs, with the film still strained.", "shortest_distance_across_A": "The shortest distance between an atom of the substrate and one of the film.", "interface_dipole_eV": "How far joining raises the film's levels against the substrate's, from where a common vacuum level puts them.", "standard_errors": "Rough allowances for tied endings, a field in a slab, charge in r²SCAN's bands or a semimetal's gap on the k-mesh. They aren't statistical, and leave out the method's own error."}, "search": ["the learned potential PET-MAD, with D3's dispersion, relaxed 32 placings, and has a work of separation of 0.26 J/m² for this one", "Cs₂TeCl₆ ends, before relaxing and in one cell of its face, in Cl₂, Cs₂TeCl₂ at 1.8 Å (the cut goes through a plane of Cl₄, and leaves it partly filled, with Cl₂)", "Ag₂BaSnS₄ ends, before relaxing and in one cell of its face, in AgS₂, BaSn at 1.5 Å, AgS₂ at 3.0 Å", "Ag₂BaSnS₄ is chiral, and the search may have laid it in either hand"], "other_endings": [], "bonding": "shortest distance across 2.83 Å (Ag–Cl, the film's atom first); contacts within 1.17 times their covalent radii and 0.7 Å of both atoms' shortest: Ag–Cl 2.0 per nm² at 2.83–2.86 Å, Ba–Cl 3.3 per nm² at 3.00–3.53 Å, S–Cs 3.3 per nm² at 3.46–3.82 Å, Ag–Cs 0.7 per nm² at 3.51 Å", "structure": {"cell_A": [[7.342, 0.0, 0.0], [0.0, 20.766, 0.0], [0.0, 0.0, 56.0]], "symbols": "Cl Cl Cs Cs Te Cl Cl Cl Cl Cl Cl Cs Cs Te Cl Cl Cl Cl Cl Cl Cs Cs Te Cl Cl Cl Cl Cl Cl Cs Cs Te Cl Cl Cl Cl Cl Cl Cs Cs Te Cl Cl Cl Cl Cl Cl Cs Cs Te Cl Cl Cl Cl Cl Cl Cs Cs Te Cl Cl Cl Cl Cl Cl Cs Cs Te Cl Cl Cl Cl Cl Cl Cs Cs Te Cl Cl Cl Cl Cl Cl Cs Cs Te Cl Cl Cl Cl Ag S S Ba Sn S S Ag Ag S S Ba Sn S S Ag Ag S S Ba Sn S S Ag Ag S S Ba Sn S S Ag Ag S S Ba Sn S S Ag Ag S S Ba Sn S S Ag Ag S S Ba Sn S S Ag Ag S S Ba Sn S S Ag Ag S S Ba Sn S S Ag Ag S S Ba Sn S S Ag Ag S S Ba Sn S S Ag Ag S S Ba Sn S S Ag Ag S S Ba Sn S S Ag Ag S S Ba Sn S S Ag Ag S S Ba Sn S S Ag Ag S S Ba Sn S S Ag Ag S S Ba Sn S S Ag Ag S S Ba Sn S S Ag", "substrate_atoms": 90, "positions_from_the_learned_potential_A": [[5.49, 0.0, 6.86], [1.86, 20.77, 6.86], [3.67, 2.47, 8.73], [3.68, 7.91, 8.72], [0.0, 20.77, 8.56], [7.34, 7.82, 8.62], [7.34, 2.56, 8.63], [1.79, 10.38, 10.45], [5.55, 10.38, 10.45], [1.88, 5.19, 10.47], [5.46, 5.19, 10.47], [0.0, 7.79, 12.31], [0.0, 2.6, 12.31], [3.67, 5.19, 12.31], [3.67, 2.64, 12.31], [3.67, 7.74, 12.31], [5.47, 5.19, 14.11], [1.87, 5.19, 14.11], [5.54, 10.38, 14.18], [1.8, 10.38, 14.18], [3.67, 2.6, 15.98], [3.67, 7.79, 15.98], [0.0, 0.0, 15.98], [0.0, 7.83, 15.98], [0.0, 2.55, 15.98], [1.8, 0.0, 17.78], [5.54, 0.0, 17.78], [1.87, 5.19, 17.85], [5.47, 5.19, 17.85], [7.22, 7.77, 19.52], [0.04, 2.57, 19.43], [3.65, 5.23, 19.63], [3.73, 2.68, 19.65], [3.56, 7.79, 19.66], [5.46, 5.37, 21.49], [1.75, 5.17, 21.38], [5.87, 20.62, 21.67], [2.01, 0.16, 21.6], [3.76, 2.82, 23.22], [3.36, 7.35, 23.4], [0.21, 0.26, 23.39], [6.74, 7.72, 24.59], [7.09, 2.63, 22.75], [1.38, 2.17, 25.41], [5.65, 0.12, 25.07], [5.49, 10.38, 6.86], [1.86, 10.38, 6.86], [3.67, 12.85, 8.73], [3.68, 18.3, 8.72], [0.0, 10.38, 8.56], [7.34, 18.2, 8.62], [7.34, 12.94, 8.63], [1.79, 20.76, 10.45], [5.55, 20.76, 10.45], [1.88, 15.57, 10.47], [5.46, 15.57, 10.47], [0.0, 18.17, 12.31], [0.0, 12.98, 12.31], [3.67, 15.57, 12.31], [3.67, 13.02, 12.31], [3.67, 18.12, 12.31], [5.47, 15.57, 14.11], [1.87, 15.57, 14.11], [5.54, 20.77, 14.18], [1.8, 20.77, 14.18], [3.67, 12.98, 15.98], [3.67, 18.17, 15.98], [0.0, 10.38, 15.98], [0.0, 18.22, 15.98], [0.0, 12.93, 15.98], [1.8, 10.38, 17.78], [5.54, 10.38, 17.78], [1.87, 15.57, 17.85], [5.47, 15.57, 17.85], [0.1, 18.14, 19.66], [0.01, 12.96, 19.6], [3.69, 15.57, 19.67], [3.67, 13.0, 19.71], [3.73, 18.12, 19.72], [5.51, 15.55, 21.5], [1.89, 15.57, 21.54], [5.12, 10.06, 22.28], [1.15, 9.58, 22.16], [3.66, 13.02, 23.36], [3.86, 18.21, 23.49], [6.97, 10.25, 24.01], [0.33, 18.48, 23.47], [0.13, 12.55, 23.1], [1.69, 10.05, 25.49], [5.97, 13.44, 25.92], [0.16, 4.75, 49.08], [1.57, 9.75, 49.13], [6.1, 6.68, 49.14], [3.84, 4.74, 47.68], [0.17, 8.2, 47.91], [6.1, 9.58, 46.46], [1.58, 6.82, 46.47], [0.17, 4.74, 46.17], [3.84, 8.2, 45.35], [5.25, 6.14, 45.17], [2.43, 10.25, 45.17], [0.17, 8.2, 43.82], [3.84, 4.74, 43.82], [2.45, 6.15, 42.45], [5.24, 10.24, 42.45], [3.84, 8.2, 42.32], [0.17, 4.73, 41.34], [1.57, 9.61, 41.21], [6.11, 6.78, 41.21], [3.84, 4.73, 39.84], [0.17, 8.2, 39.84], [6.12, 9.62, 38.47], [1.57, 6.78, 38.47], [0.17, 4.74, 38.34], [3.84, 8.2, 37.36], [5.24, 6.15, 37.23], [2.44, 10.25, 37.23], [0.17, 8.2, 35.86], [3.84, 4.74, 35.86], [2.45, 6.15, 34.5], [5.24, 10.24, 34.5], [3.84, 8.2, 34.36], [0.17, 4.73, 33.38], [1.57, 9.61, 33.25], [6.11, 6.78, 33.25], [3.84, 4.73, 31.88], [0.17, 8.2, 31.88], [6.15, 9.61, 30.5], [1.6, 6.81, 30.53], [0.16, 4.76, 30.31], [3.87, 8.24, 29.61], [5.26, 6.15, 29.28], [2.57, 10.33, 29.14], [0.27, 8.23, 27.88], [3.82, 4.73, 27.9], [2.49, 6.27, 26.61], [5.28, 10.14, 26.5], [3.9, 8.2, 26.76], [0.16, 11.67, 49.08], [1.57, 16.67, 49.13], [6.1, 13.6, 49.14], [3.84, 11.66, 47.68], [0.17, 15.12, 47.91], [6.1, 16.5, 46.46], [1.58, 13.75, 46.47], [0.17, 11.66, 46.17], [3.84, 15.12, 45.35], [5.25, 13.07, 45.17], [2.43, 17.18, 45.17], [0.17, 15.12, 43.82], [3.84, 11.66, 43.82], [2.45, 13.08, 42.45], [5.24, 17.16, 42.45], [3.84, 15.12, 42.32], [0.17, 11.66, 41.34], [1.57, 16.53, 41.21], [6.11, 13.71, 41.21], [3.84, 11.66, 39.84], [0.17, 15.12, 39.84], [6.12, 16.54, 38.47], [1.57, 13.7, 38.47], [0.17, 11.66, 38.34], [3.84, 15.12, 37.36], [5.24, 13.07, 37.23], [2.44, 17.17, 37.23], [0.17, 15.12, 35.86], [3.84, 11.66, 35.86], [2.45, 13.08, 34.5], [5.24, 17.16, 34.5], [3.84, 15.12, 34.36], [0.17, 11.66, 33.38], [1.57, 16.53, 33.25], [6.11, 13.71, 33.25], [3.84, 11.66, 31.88], [0.17, 15.12, 31.88], [6.09, 16.54, 30.56], [1.59, 13.7, 30.56], [0.28, 11.61, 30.31], [3.81, 15.09, 29.59], [5.27, 13.05, 29.41], [2.42, 17.16, 29.36], [0.08, 15.07, 27.96], [3.97, 11.85, 27.75], [2.4, 13.3, 26.65], [5.23, 17.15, 26.61], [3.84, 15.21, 26.65], [0.16, 18.59, 49.08], [1.57, 2.82, 49.13], [6.1, 20.52, 49.14], [3.84, 18.58, 47.68], [0.17, 1.28, 47.91], [6.1, 2.66, 46.46], [1.58, 20.67, 46.47], [0.17, 18.59, 46.17], [3.84, 1.28, 45.35], [5.25, 19.99, 45.17], [2.43, 3.33, 45.17], [0.17, 1.27, 43.82], [3.84, 18.58, 43.82], [2.45, 20.0, 42.45], [5.24, 3.31, 42.45], [3.84, 1.28, 42.32], [0.17, 18.58, 41.34], [1.57, 2.69, 41.21], [6.11, 20.63, 41.21], [3.84, 18.58, 39.84], [0.17, 1.27, 39.84], [6.12, 2.69, 38.47], [1.57, 20.62, 38.47], [0.17, 18.58, 38.34], [3.84, 1.27, 37.36], [5.24, 19.99, 37.23], [2.44, 3.32, 37.23], [0.17, 1.27, 35.86], [3.84, 18.58, 35.86], [2.45, 20.0, 34.5], [5.24, 3.31, 34.5], [3.84, 1.28, 34.36], [0.17, 18.58, 33.38], [1.57, 2.69, 33.25], [6.11, 20.63, 33.25], [3.84, 18.58, 31.88], [0.17, 1.27, 31.88], [6.09, 2.7, 30.56], [1.57, 20.63, 30.53], [0.15, 18.58, 30.34], [3.8, 1.29, 29.6], [5.2, 19.97, 29.33], [2.4, 3.37, 29.33], [0.04, 1.23, 27.93], [3.8, 18.56, 27.92], [2.36, 19.97, 26.66], [5.14, 3.22, 26.63], [3.66, 1.28, 26.75]], "relaxed_positions_A": [[5.49, 0.0, 6.86], [1.86, 20.77, 6.86], [3.67, 2.47, 8.73], [3.68, 7.91, 8.72], [0.0, 20.77, 8.56], [7.34, 7.82, 8.62], [7.34, 2.56, 8.63], [1.79, 10.38, 10.45], [5.55, 10.38, 10.45], [1.88, 5.19, 10.47], [5.46, 5.19, 10.47], [0.0, 7.79, 12.31], [0.0, 2.6, 12.31], [3.67, 5.19, 12.31], [3.67, 2.64, 12.31], [3.67, 7.74, 12.31], [5.47, 5.19, 14.11], [1.87, 5.19, 14.11], [5.54, 10.38, 14.18], [1.8, 10.38, 14.18], [3.67, 2.6, 15.98], [3.67, 7.79, 15.98], [0.0, 0.0, 15.98], [0.0, 7.83, 15.98], [0.0, 2.55, 15.98], [1.8, 0.0, 17.78], [5.54, 0.0, 17.78], [1.87, 5.19, 17.85], [5.47, 5.19, 17.85], [7.22, 7.77, 19.59], [0.05, 2.57, 19.48], [3.65, 5.23, 19.64], [3.73, 2.68, 19.64], [3.57, 7.78, 19.63], [5.45, 5.35, 21.47], [1.76, 5.17, 21.37], [5.87, 20.63, 21.67], [2.02, 0.17, 21.58], [3.75, 2.8, 23.27], [3.33, 7.41, 23.44], [0.21, 0.28, 23.42], [6.73, 7.72, 24.51], [7.07, 2.65, 22.76], [1.32, 2.13, 25.39], [5.65, 0.15, 25.06], [5.49, 10.38, 6.86], [1.86, 10.38, 6.86], [3.67, 12.85, 8.73], [3.68, 18.3, 8.72], [0.0, 10.38, 8.56], [7.34, 18.2, 8.62], [7.34, 12.94, 8.63], [1.79, 20.76, 10.45], [5.55, 20.76, 10.45], [1.88, 15.57, 10.47], [5.46, 15.57, 10.47], [0.0, 18.17, 12.31], [0.0, 12.98, 12.31], [3.67, 15.57, 12.31], [3.67, 13.02, 12.31], [3.67, 18.12, 12.31], [5.47, 15.57, 14.11], [1.87, 15.57, 14.11], [5.54, 20.77, 14.18], [1.8, 20.77, 14.18], [3.67, 12.98, 15.98], [3.67, 18.17, 15.98], [0.0, 10.38, 15.98], [0.0, 18.22, 15.98], [0.0, 12.93, 15.98], [1.8, 10.38, 17.78], [5.54, 10.38, 17.78], [1.87, 15.57, 17.85], [5.47, 15.57, 17.85], [0.11, 18.16, 19.75], [0.01, 12.94, 19.68], [3.69, 15.57, 19.68], [3.68, 12.99, 19.69], [3.73, 18.11, 19.7], [5.5, 15.55, 21.48], [1.9, 15.57, 21.51], [5.12, 10.05, 22.22], [1.2, 9.64, 22.11], [3.64, 12.95, 23.4], [3.85, 18.24, 23.52], [6.95, 10.23, 24.01], [0.32, 18.48, 23.46], [0.1, 12.57, 23.12], [1.67, 10.04, 25.48], [5.97, 13.48, 25.91], [0.16, 4.75, 49.09], [1.57, 9.75, 49.14], [6.1, 6.68, 49.15], [3.84, 4.74, 47.68], [0.17, 8.2, 47.92], [6.1, 9.58, 46.47], [1.58, 6.82, 46.48], [0.17, 4.74, 46.18], [3.84, 8.2, 45.36], [5.25, 6.14, 45.18], [2.43, 10.25, 45.18], [0.17, 8.2, 43.83], [3.84, 4.74, 43.82], [2.45, 6.15, 42.46], [5.24, 10.24, 42.46], [3.84, 8.2, 42.32], [0.17, 4.74, 41.35], [1.57, 9.61, 41.21], [6.12, 6.79, 41.21], [3.84, 4.73, 39.85], [0.17, 8.2, 39.85], [6.12, 9.62, 38.48], [1.57, 6.78, 38.48], [0.17, 4.74, 38.34], [3.84, 8.2, 37.37], [5.24, 6.15, 37.23], [2.44, 10.25, 37.24], [0.17, 8.2, 35.87], [3.84, 4.74, 35.87], [2.45, 6.15, 34.5], [5.24, 10.24, 34.5], [3.84, 8.2, 34.37], [0.17, 4.74, 33.39], [1.57, 9.61, 33.26], [6.12, 6.79, 33.26], [3.84, 4.73, 31.89], [0.17, 8.2, 31.89], [6.17, 9.62, 30.49], [1.59, 6.82, 30.52], [0.18, 4.75, 30.35], [3.88, 8.24, 29.62], [5.25, 6.17, 29.23], [2.6, 10.31, 29.07], [0.26, 8.23, 27.89], [3.81, 4.74, 27.87], [2.46, 6.27, 26.58], [5.27, 10.15, 26.43], [3.87, 8.22, 26.81], [0.16, 11.67, 49.09], [1.57, 16.67, 49.14], [6.1, 13.6, 49.15], [3.84, 11.66, 47.68], [0.17, 15.12, 47.92], [6.1, 16.5, 46.47], [1.58, 13.75, 46.48], [0.17, 11.66, 46.18], [3.84, 15.12, 45.36], [5.25, 13.07, 45.18], [2.43, 17.18, 45.18], [0.17, 15.12, 43.83], [3.84, 11.66, 43.82], [2.45, 13.08, 42.46], [5.24, 17.16, 42.46], [3.84, 15.12, 42.32], [0.17, 11.66, 41.35], [1.57, 16.53, 41.21], [6.12, 13.71, 41.21], [3.84, 11.66, 39.85], [0.17, 15.12, 39.85], [6.12, 16.54, 38.48], [1.57, 13.7, 38.48], [0.17, 11.66, 38.34], [3.84, 15.12, 37.37], [5.24, 13.07, 37.23], [2.44, 17.17, 37.24], [0.17, 15.12, 35.87], [3.84, 11.66, 35.87], [2.45, 13.08, 34.5], [5.24, 17.16, 34.5], [3.84, 15.12, 34.37], [0.17, 11.66, 33.39], [1.57, 16.53, 33.26], [6.12, 13.71, 33.26], [3.84, 11.66, 31.89], [0.17, 15.12, 31.89], [6.1, 16.53, 30.55], [1.58, 13.7, 30.55], [0.26, 11.63, 30.36], [3.83, 15.11, 29.6], [5.27, 13.06, 29.38], [2.42, 17.16, 29.32], [0.1, 15.09, 27.96], [3.99, 11.86, 27.72], [2.39, 13.29, 26.63], [5.22, 17.16, 26.57], [3.85, 15.2, 26.66], [0.16, 18.59, 49.09], [1.57, 2.82, 49.14], [6.1, 20.52, 49.15], [3.84, 18.58, 47.68], [0.17, 1.28, 47.92], [6.1, 2.66, 46.47], [1.58, 20.67, 46.48], [0.17, 18.59, 46.18], [3.84, 1.28, 45.36], [5.25, 19.99, 45.18], [2.43, 3.33, 45.18], [0.17, 1.27, 43.83], [3.84, 18.58, 43.82], [2.45, 20.0, 42.46], [5.24, 3.31, 42.46], [3.84, 1.28, 42.32], [0.17, 18.58, 41.35], [1.57, 2.69, 41.21], [6.12, 20.63, 41.21], [3.84, 18.58, 39.85], [0.17, 1.27, 39.85], [6.12, 2.69, 38.48], [1.57, 20.62, 38.48], [0.17, 18.58, 38.34], [3.84, 1.27, 37.37], [5.24, 19.99, 37.23], [2.44, 3.32, 37.24], [0.17, 1.27, 35.87], [3.84, 18.58, 35.87], [2.45, 20.0, 34.5], [5.24, 3.31, 34.5], [3.84, 1.28, 34.37], [0.17, 18.58, 33.39], [1.57, 2.69, 33.26], [6.12, 20.63, 33.26], [3.84, 18.58, 31.89], [0.17, 1.27, 31.89], [6.1, 2.7, 30.56], [1.55, 20.63, 30.52], [0.17, 18.57, 30.38], [3.8, 1.29, 29.63], [5.19, 19.98, 29.3], [2.4, 3.36, 29.29], [0.03, 1.22, 27.96], [3.8, 18.56, 27.88], [2.38, 19.98, 26.59], [5.14, 3.24, 26.58], [3.66, 1.29, 26.77]], "largest_force_eV_per_A": 0.045}, "notes_on_the_results": {"warnings": ["Cs₂TeCl₆'s bare levels, and so the dipole, are those of its partly filled plane, and may be far from a real surface's. So may the line-up, where the crystals hardly bond.", "In r²SCAN's narrower gaps the two crystals' bands overlap, so charge that passes between them may make the offsets too small.", "The joined cell has rearranged, moving an atom of Cl in Cs₂TeCl₆ by 3.2 Å, and another search could end elsewhere.", "The crystals have begun to react or mix, and the values include that. These atoms have lost at least half of their shortest bonds to their own crystal, and are bonded to the other: 1 Cl of Cs₂TeCl₆ (from Te to Ag)."]}, "run_times": ["structure search with the learned potential PET-MAD and D3 (234 atoms): 618 s on 16 vCPUs (AMD EPYC).", "r²SCAN+rVV10 potentials and edges of a bulk crystal in our DFT code, 2 runs (8 to 9 atoms): 7 s each on 16 vCPUs (AMD EPYC).", "HSE06 band edges of a bulk crystal in our DFT code, 2 runs (8 to 9 atoms): 9 to 10 s each on 16 vCPUs (AMD EPYC).", "r²SCAN+rVV10 relaxation of a slab in our DFT code, 3 runs (90 to 234 atoms): 124 to 1,148 s each on 16 vCPUs (Intel Xeon).", "r²SCAN+rVV10 single point of a slab in our DFT code (234 atoms): 327 s on 60 vCPUs (Intel Xeon).", "r²SCAN+rVV10 single point of a slab in our DFT code, 2 runs (90 to 144 atoms): 107 to 269 s each on 16 vCPUs (Intel Xeon)."]}